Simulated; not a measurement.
{"formula": "Fr2KCuF6", "space_group": "Fm-3m", "property": "orbital make-up of the electronic states", "method": {"name": "r²SCAN, with Löwdin's projections of the states", "program": "our DFT code", "known_error": "In our tests on 61 crystals, our DFT code and VASP agreed within 0.05 eV on a centre and 1 point on a share nine times in ten, but another choice of orbitals often changes a share by 10 to 60% of itself, and typically moves a centre by 0.1 eV, or by 0.3 for an early metal's d and 0.7 for a metal's p."}, "notes": ["Our DFT code projects the states on free atoms' orbitals, made orthogonal by Löwdin's method, and our own script averages over energy, so counts and shares are approximate.", "A shell's centre is the mean energy of the middle 80% of its filled states, over all its element's atoms, and its marks are the means around their 10% and 90% points. Its count includes its share of the bonds, so a formally empty shell has one too.", "What a shell has below the lowest energy that is counted, as in the 2s bands of N, O and F, is left out, so its count can be short.", "Energies are from the valence-band top, and states are counted down to −12 eV, or −17 for K 3p. A shell may have gaps between its marks, so its centre is a mean and needn't be a level. Weight in a distant band can pull a mark far out, and the centre too.", "The shares of the highest filled and the lowest empty state are means over any states that are degenerate with them. Those within 0.3 eV can differ, since a flatter band nearby can outweigh that state.", "The rest of the states lies in shells that aren't named, such as most elements' outer s, or in no orbital, as between the atoms. Most metals' empty p shells aren't projected on, so their neighbours' counts and shares take in part of that weight.", "The values leave out spin–orbit coupling.", "The remaining notes are on the crystal's structure and ground state.", "Nearly all the compounds of Fr from which the hull is built are copies of like elements' compounds, so a missing competing phase is likelier than usual.", "r²SCAN can choose the wrong magnetic order, or give one to a crystal that really has none."], "caution": "The crystal's structure or ground state is in some doubt; see the notes after the results.", "values": {"filled_shells": {"K 3p": {"electrons_per_atom": 6.0, "centre_eV": -10.3, "lower_mark_eV": -10.3, "upper_mark_eV": -10.3}, "Cu 3d": {"electrons_per_atom": 8.7, "centre_eV": -2.92, "lower_mark_eV": -5.0, "upper_mark_eV": -0.4}, "F 2p": {"electrons_per_atom": 5.7, "centre_eV": -1.44, "lower_mark_eV": -3.7, "upper_mark_eV": -0.4}}, "shares_within_0.3_eV_of_the_valence_band_top_percent": {"F 2p": 70, "Cu 3d": 27, "the rest": 3}, "shares_within_0.3_eV_of_the_conduction_band_bottom_percent": {"Cu 3d": 57, "F 2p": 40, "the rest": 3}, "shares_of_the_highest_filled_state_percent": {"F 2p": 71, "Cu 3d": 27, "the rest": 2}, "shares_of_the_lowest_empty_state_percent": {"Cu 3d": 57, "F 2p": 39, "the rest": 4}}, "structure": {"cell": {"a": 9.057}, "sites": [["Fr", "8c", 0.25, 0.25, 0.25], ["K", "4a", 0, 0, 0], ["Cu", "4b", 0.5, 0.5, 0.5], ["F", "24e", 0.2894, 0, 0]], "relaxed_in": "r²SCAN", "starting_structure": "a guess, made by putting other elements into another crystal's structure, with its cell estimated from like compounds, by learned potentials and a fit to DFT's volumes"}, "ground_state": {"method": "r²SCAN", "program": "our DFT code", "energy_above_hull_meV_per_atom": 0, "magnetic_order": "antiferromagnetic"}, "notes_on_the_results": {"notes": ["The highest energy at which K 3p holds most of the states is −10.28 eV, and the next band begins 5.15 eV above that.", "The remaining notes are on the crystal's structure and ground state.", "Without a U, the gap in r²SCAN of a compound with moments on an open d shell can be several times too narrow."]}, "run_times": {"this_property": ["Our DFT code, r²SCAN single point with density of states (20 atoms, 5×5×5 k-mesh, 10×10×10 k-mesh for the density of states, spin-polarised): 37 s on 16 vCPUs (AMD EPYC)."]}}